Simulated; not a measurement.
{"formula": "NaLiPo", "space_group": "Pnma", "property": "band gap", "method": {"name": "HSE06, without phonons or spin–orbit coupling, but for the values that name the coupling", "program": "dft", "known_error": "We have no test against measurement on compounds of Po or At, and in our tests on 56 of Tl, Pb or Bi, HSE06 without spin–orbit coupling missed the measured gap by 0.5 eV on average, and was usually too wide."}, "notes": ["The change that spin–orbit coupling makes to the gap is from HSE06 made self-consistent with it.", "In our tests on 16 gaps under 4 eV, HSE06 with the coupling was 0.2 eV narrower than measured on average, and it can be 1 eV narrower in an ionic crystal.", "The remaining notes are on the crystal's structure and ground state.", "Nearly all the compounds of Po from which the hull is built are copies of like elements' compounds, so a missing competing phase is likelier than usual."], "values": {"band_gap_eV": 1.95, "gap_type": "direct", "valence_top_at": "Γ", "conduction_bottom_at": "Γ", "least_direct_gap_eV": 1.95, "band_gap_with_spin_orbit_eV": 1.19, "least_direct_gap_with_spin_orbit_eV": 1.19}, "structure": {"cell": {"a": 7.838, "b": 4.685, "c": 8.54}, "sites": [["Na", "4c", 0.0164, 0.25, 0.1855], ["Li", "4c", 0.1418, 0.25, 0.5701], ["Po", "4c", 0.272, 0.25, 0.8909]], "relaxed_in": "r²SCAN+rVV10", "starting_structure": "a guess, made by putting other elements into another crystal's structure, with its cell estimated from like compounds, by learned potentials and a fit to DFT's volumes"}, "ground_state": {"method": "r²SCAN+rVV10", "program": "dft", "energy_above_hull_meV_per_atom": 0, "band_gap_eV": 1.9, "band_gap_with_spin_orbit_eV": 1.23, "magnetic_order": "none"}, "run_times": {"this_property": ["HSE06 single point with band energies (12 atoms, 45 k-points, bands at 3 k-points): 54 s on 16 vCPUs (Intel Xeon).", "HSE06 single point (12 atoms, 18 k-points): 17 s on 16 vCPUs (Intel Xeon).", "HSE06+SOC single point (12 atoms, 18 k-points): 6.1 min on 16 vCPUs (Intel Xeon).", "Together these used 2.0 vCPU-hours."]}}